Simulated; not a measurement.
{"formula": "RaRu2O6", "space_group": "P-31m", "property": "effective masses", "method": {"name": "r²SCAN without spin–orbit coupling or phonons, as the bare bands' conductivity masses, averaged over each edge's carriers at 300 K", "program": "The DFT code and BoltzTraP2 26.3.1", "known_error": "We have no test on magnets or on bands as narrow as its electrons', whose masses depend strongly on the functional, and whose real carriers often hop as small polarons."}, "notes": ["A carrier's mass is the harmonic mean over directions.", "The distance to the next band is the least at one k-point, among the states within 0.1 eV of the edge.", "Spin–orbit coupling on its heavy atoms can change the masses markedly.", "The moments are held in their order, which a real crystal may have lost at 300 K. Another order, even of nearly the same energy, can halve or double a heavy mass.", "Coordinates of k are in the reciprocal axes of the conventional cell.", "The remaining notes are on the crystal's structure and ground state.", "Nearly all the compounds of Ra from which the hull is built are copies of like elements' compounds, so a missing competing phase is likelier than usual.", "The magnetic orders were compared without spin–orbit coupling, which is strong on Ru, and can change which is lowest.", "r²SCAN can choose the wrong magnetic order, or give one to a crystal that really has none."], "caution": "Some of these results are doubtful; see the notes after them.", "values": {"electron_mass_mₑ": 8.2, "electron_masses_by_direction_mₑ": {"in the ab plane": 18, "along c": 3.9}, "electron_density_of_states_mass_mₑ": 7.5, "effective_density_of_conduction_states_at_300_K_per_cm3": 5.1e+20, "conduction_bottom_at": "Γ", "distance_to_the_next_conduction_band_of_its_spin_eV": 0.21, "hole_mass_mₑ": 1.2, "hole_masses_by_direction_mₑ": {"in the ab plane": 0.89, "along c": 3.3}, "hole_density_of_states_mass_mₑ": 2.1, "effective_density_of_valence_states_at_300_K_per_cm3": 7.4e+19, "valence_top_at": "near k = (0.34, 0.33, 0.04)", "distance_to_the_next_valence_band_of_its_spin_eV": 0.58}, "structure": {"cell": {"a": 5.262, "c": 5.813}, "sites": [["Ra", "1a", 0, 0, 0], ["Ru", "2d", "1/3", "2/3", 0.5], ["O", "6k", 0.3873, 0, 0.3176]], "relaxed_in": "r²SCAN", "starting_structure": "a guess, made by putting other elements into another crystal's structure, with its cell estimated from like compounds, by learned potentials and a fit to DFT's volumes"}, "ground_state": {"method": "r²SCAN", "program": "dft", "energy_above_hull_meV_per_atom": 0, "magnetic_order": "antiferromagnetic", "kind_of_order_is_decided_in_this_method": false}, "notes_on_the_results": {"notes": ["The gap of these bands, 0.88 eV, is well under HSE06's, 2.17, so their edges may be other states than the real ones, or have other shapes.", "The remaining notes are on the crystal's structure and ground state.", "The magnetic order is undecided, since the states that were compared may fill their orbitals differently.", "Without a U, the gap in r²SCAN of a compound with moments on an open d shell can be several times too narrow."]}, "run_times": {"this_property": ["r²SCAN single point with band energies, 6 runs (9 atoms, 256 k-points, spin-polarised): from 24 s (bands at 114 k-points) to 94 s (bands at 320 k-points) on 16 vCPUs, summing to 6.7 min.", "BoltzTraP2, band interpolation and Boltzmann transport (9 atoms, 10 bands, 614 irreducible k-points): 12 s on 4 vCPUs (Intel Xeon).", "Together these used 1.8 vCPU-hours."]}}